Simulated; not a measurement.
{"property": "wetting of a surface by a metal: the energies of its first pseudomorphic layers", "metal": "Rh", "substrate": "Ir(100)", "series": ["Whole layers on Ir(100), by the metal", "Whole layers of Rh, by the substrate"], "slab": "The slab was cut from the bulk crystal, and its lowest 2 atoms are held. Its cell has 9 atoms.", "method": "Plane-wave PAW DFT, with a dipole correction, a 18×18 k-mesh shifted off Γ and 0.15 eV of Gaussian smearing, from which the energies are extrapolated to none. r²SCAN+rVV10 (cutoff 570 eV) chose the structures. PBEsol (420 eV), rev-vdW-DF2 (420 eV) and RPBE (420 eV) relaxed those again wherever they give a value, with no wider search. Each of these has its own lattice constant. In the DFT code each final energy had a search for lower electronic states with collinear spins, which doesn't try every magnetic order. There is no spin–orbit, zero-point or thermal term, and no vibrations were calculated. The free atom is in each method's lowest state, which needn't be the real atom's.", "search": "Each layer has one atom in the face's smallest cell. It was relaxed from each deep hollow of the best stack so far. Each method then relaxed the best again from a shifted start with no symmetry, while the other places may be saddles. The buried layer began as the first, with its atom and the substrate's top one swapped. The face's smallest cell allows nothing with a longer period, such as a slightly denser or looser layer, a dislocation, a ripple, or an alloy or antiferromagnetic order within a layer, any of which could lie lower. The clean face is unreconstructed too, which favours wetting where the real one reconstructs.", "definitions": "A layer's energy is the best stack's with it less the best without it, for each atom, over the unstrained bulk metal. If the first is negative, a whole layer is lower than large islands on this bare surface, so the metal wets it in equilibrium. If it's positive, this pseudomorphic layer alone doesn't wet.", "known_errors": "This method missed our own mark against measurements. In r²SCAN+rVV10 the first layer's sign gave the observed growth in 29 of 35 pairs, and wrongly said 'wets' in 1 and 'does not wet' in 5, while guessing that metals alone are wetted gets 29. Most of the latter misses are cobalt's. Real growth needn't be in equilibrium, and no nitride or carbide was among those pairs. On twelve of their own faces, metals' layers, which should be zero, were within 0.04 eV of it (about 1% of their cohesive energies). The smallest cell can hold a layer that isn't stable. Growing a stack layer by layer can miss a lower one. ", "layers'_energies_over_the_bulk_metal_eV": {"layer 1": {"r²SCAN+rVV10": -0.31, "PBEsol": -0.29, "rev-vdW-DF2": -0.28, "RPBE": -0.3}, "layer 2": {"r²SCAN+rVV10": 0.06, "PBEsol": 0.07, "rev-vdW-DF2": 0.06, "RPBE": 0.06}, "layer 3": {"r²SCAN+rVV10": 0.0, "PBEsol": 0.01, "rev-vdW-DF2": 0.01, "RPBE": 0.0}}, "agreement_on_the_sign": {"layer 1": "all 4 methods agree", "layer 2": "all 4 methods agree", "layer 3": "too close to tell, as a value is within 0.04 eV of zero"}, "first_layer's_change_of_the_surface_energy_J_per_m2": {"r²SCAN+rVV10": -0.68, "PBEsol": -0.63, "rev-vdW-DF2": -0.59, "RPBE": -0.63}, "first_layer's_binding_against_free_atoms_eV": {"r²SCAN+rVV10": 6.1, "PBEsol": 6.96, "rev-vdW-DF2": 6.39, "RPBE": 5.28}, "first_layer_buried_under_the_substrate's_top_layer_over_lying_on_it_eV": {"r²SCAN+rVV10": 0.32, "PBEsol": 0.3, "rev-vdW-DF2": 0.28, "RPBE": 0.31}, "free_atom's_unpaired_electrons": {"r²SCAN+rVV10": 3.0, "PBEsol": 3.0, "rev-vdW-DF2": 3.0, "RPBE": 3.0}, "bulk_metal_cohesive_energy_eV": {"r²SCAN+rVV10": 5.79, "PBEsol": 6.68, "rev-vdW-DF2": 6.11, "RPBE": 4.99}, "in_r²SCAN+rVV10": {"surface_cell_ang": [[2.711, 0.0], [0.0, 2.711]], "bulk_metal": "fcc, with a = 3.788 Å", "principal_strains_of_the_layers_percent": {"against its own fcc (100)": [1.2, 1.2]}, "clean_slab": {"work_function_eV": 5.73}, "with 1 layer": {"neighbours_beneath_from_the_first_layer_up": ["4 Ir at 2.63 Å, and straight above Ir at a depth of 3.71 Å"], "bader_charges_from_the_first_layer_up_e": [-0.01], "Hirshfeld_moments_from_the_first_layer_up_muB": [0.0], "top_layer's_d_band_centre_within_-10_to_8_eV_of_the_Fermi_level_eV": -1.86, "work_function_eV": 5.12, "atoms_ang": ["Ir 0.000 0.000 2.000", "Ir 1.356 1.356 3.917", "Ir 0.000 0.000 5.826", "Ir 1.356 1.356 7.755", "Ir 0.000 0.000 9.669", "Ir 1.356 1.356 11.580", "Ir 0.000 0.000 13.494", "Ir 1.356 1.356 15.426", "Ir 0.000 0.000 17.335", "Rh 1.356 1.356 19.141"]}, "with 2 layers": {"neighbours_beneath_from_the_first_layer_up": ["4 Ir at 2.70 Å, and straight above Ir at a depth of 3.81 Å", "4 Rh at 2.64 Å, and straight above Ir at a depth of 3.71 Å"], "bader_charges_from_the_first_layer_up_e": [0.11, -0.06], "Hirshfeld_moments_from_the_first_layer_up_muB": [0.0, 0.0], "top_layer's_d_band_centre_within_-10_to_8_eV_of_the_Fermi_level_eV": -1.7, "work_function_eV": 5.18, "atoms_ang": ["Ir 0.000 0.000 2.000", "Ir 1.356 1.356 3.917", "Ir 0.000 0.000 5.828", "Ir 1.356 1.356 7.757", "Ir 0.000 0.000 9.670", "Ir 1.356 1.356 11.585", "Ir 0.000 0.000 13.501", "Ir 1.356 1.356 15.418", "Ir 0.000 0.000 17.328", "Rh 1.356 1.356 19.228", "Rh 2.711 2.711 21.037"]}, "with 3 layers": {"neighbours_beneath_from_the_first_layer_up": ["4 Ir at 2.70 Å, and straight above Ir at a depth of 3.80 Å", "4 Rh at 2.70 Å, and straight above Ir at a depth of 3.81 Å", "4 Rh at 2.62 Å, and straight above Rh at a depth of 3.69 Å"], "bader_charges_from_the_first_layer_up_e": [0.03, 0.05, -0.04], "Hirshfeld_moments_from_the_first_layer_up_muB": [0.0, 0.0, 0.0], "top_layer's_d_band_centre_within_-10_to_8_eV_of_the_Fermi_level_eV": -1.78, "work_function_eV": 5.2, "atoms_ang": ["Ir 0.000 0.000 2.000", "Ir 1.356 1.356 3.917", "Ir 0.000 0.000 5.829", "Ir 1.355 1.355 7.759", "Ir -0.001 -0.001 9.670", "Ir 1.355 1.355 11.583", "Ir -0.001 -0.001 13.505", "Ir 1.354 1.354 15.425", "Ir -0.002 -0.002 17.319", "Rh 1.353 1.353 19.223", "Rh 2.708 2.708 21.126", "Rh 4.064 4.064 22.913"]}, "with the buried layer": {"top_atoms_ang": ["Ir 0.000 0.000 13.502", "Ir 1.356 1.356 15.404", "Rh 0.000 0.000 17.332", "Ir 1.356 1.356 19.140"]}}, "run_times": ["r²SCAN+rVV10 relaxation of a bulk metal in the DFT code, 2 runs (1 atoms): 12 s each on 8 vCPUs (AMD EPYC).", "r²SCAN+rVV10 relaxation of a clean slab (9 atoms): 123 s on 16 vCPUs (AMD EPYC).", "r²SCAN+rVV10 relaxation of whole layers, with the search for lower states, in the DFT code, 4 runs (10 to 12 atoms): 153 to 300 s each on 8 vCPUs (AMD EPYC).", "r²SCAN+rVV10 relaxation of whole layers from a shifted start, with no symmetry, in the DFT code, 8 runs (10 to 12 atoms): 86 to 154 s each on 8 vCPUs (AMD EPYC).", "PBEsol relaxation of a bulk metal in the DFT code, 2 runs (1 atoms): 8 s each on 8 vCPUs (AMD EPYC).", "PBEsol relaxation of a clean slab (9 atoms): 9 s on 16 vCPUs (AMD EPYC).", "PBEsol relaxation of whole layers, with the search for lower states, in the DFT code, 4 runs (10 to 12 atoms): 61 to 89 s each on 8 vCPUs (AMD EPYC).", "PBEsol relaxation of whole layers from a shifted start, with no symmetry, in the DFT code, 4 runs (10 to 12 atoms): 45 to 104 s each on 8 vCPUs (AMD EPYC).", "rev-vdW-DF2 relaxation of a bulk metal in the DFT code, 2 runs (1 atoms): 7 to 8 s each on 8 vCPUs (AMD EPYC).", "rev-vdW-DF2 relaxation of a clean slab (9 atoms): 11 s on 16 vCPUs (AMD EPYC).", "rev-vdW-DF2 relaxation of whole layers, with the search for lower states, in the DFT code, 4 runs (10 to 12 atoms): 55 to 150 s each on 8 vCPUs (AMD EPYC).", "rev-vdW-DF2 relaxation of whole layers from a shifted start, with no symmetry, in the DFT code, 4 runs (10 to 12 atoms): 49 to 70 s each on 8 vCPUs (AMD EPYC).", "RPBE relaxation of a bulk metal in the DFT code, 2 runs (1 atoms): 8 to 9 s each on 8 vCPUs (AMD EPYC).", "RPBE relaxation of a clean slab (9 atoms): 9 s on 16 vCPUs (AMD EPYC).", "RPBE relaxation of whole layers, with the search for lower states, in the DFT code, 4 runs (10 to 12 atoms): 67 to 88 s each on 8 vCPUs (AMD EPYC).", "RPBE relaxation of whole layers from a shifted start, with no symmetry, in the DFT code, 4 runs (10 to 12 atoms): 39 to 77 s each on 8 vCPUs (AMD EPYC).", "r²SCAN+rVV10 single point of a clean slab, with the search for lower states, in the DFT code (9 atoms): 98 s on 16 vCPUs (AMD EPYC).", "r²SCAN+rVV10 states of a free atom in the DFT code (1 atoms): 56 s on 8 vCPUs (AMD EPYC).", "PBEsol single point of a clean slab, with the search for lower states, in the DFT code (9 atoms): 37 s on 16 vCPUs (AMD EPYC).", "PBEsol states of a free atom in the DFT code (1 atoms): 15 s on 8 vCPUs (AMD EPYC).", "rev-vdW-DF2 single point of a clean slab, with the search for lower states, in the DFT code (9 atoms): 44 s on 16 vCPUs (AMD EPYC).", "rev-vdW-DF2 states of a free atom in the DFT code (1 atoms): 26 s on 8 vCPUs (AMD EPYC).", "RPBE single point of a clean slab, with the search for lower states, in the DFT code (9 atoms): 42 s on 16 vCPUs (AMD EPYC).", "RPBE states of a free atom in the DFT code (1 atoms): 13 s on 8 vCPUs (AMD EPYC)."]}